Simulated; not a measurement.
{"formula": "Sr5Ge4", "space_group": "Pnma", "property": "magnetic ground state among collinear orders", "method": {"name": "r²SCAN", "program": "dft", "known_error": "On metals with no moment on V to Ni or in an f shell in our tests, it told rightly whether a magnet has a net moment or is an antiferromagnet in 4 of 7, gave moments to 7 of 18 that have no magnetic order, and made weak magnets' moments several times too large. Its competing phases and elements may have used any of our builds. Put on one zero, their energies agreed within 0.13 meV per atom in nine of ten, but about one magnetic run in fifty ended in another state."}, "notes": ["The moments are spins alone, and a site's is that within a sphere whose radius is about 0.4 of its atom's shortest bond.", "A label such as Sr1 counts that element's sites, in the structure's order."], "caution": "Some of these results are doubtful; see the notes after them.", "values": {"magnetic_order": "ferromagnetic", "kind_of_order_is_decided_in_this_method": false, "net_moment_μB_per_formula_unit": 1.6, "magnetisation_T": 0.066, "site_moments_μB": {"Sr1": 0.07, "Sr2": 0.04, "Sr3": 0.04, "Ge1": 0.08, "Ge2": 0.09, "Ge3": 0.09}, "spin_polarisation_at_fermi_level_percent": -10, "list_of_orders": [{"order": "parallel spins", "energy_meV_per_magnetic_atom": 0}, {"order": "no moments", "energy_meV_per_magnetic_atom": 7.4}]}, "structure": {"cell": {"a": 8.136, "b": 16.648, "c": 8.328}, "sites": [["Sr", "4c", 0.1269, 0.25, 0.0103], ["Sr", "8d", 0.0521, 0.6012, 0.6831], ["Sr", "8d", 0.1993, 0.6199, 0.1764], ["Ge", "4c", 0.0108, 0.25, 0.5973], ["Ge", "4c", 0.2296, 0.25, 0.3828], ["Ge", "8d", 0.127, 0.0406, 0.9778]], "relaxed_in": "r²SCAN", "starting_structure": "a guess, made by putting other elements into another crystal's structure, and relaxing or resizing it with learned potentials"}, "ground_state": {"method": "r²SCAN", "program": "dft", "energy_above_hull_meV_per_atom": 34}, "notes_on_the_results": {"notes": ["By their coarse meshes of k-points, the list's energies can be several meV off.", "The polarisation is averaged over about 0.1 eV, and is negative since it favours the minority spin.", "The magnetic order is undecided, since the lowest states are too close to rank with confidence. One of them has a net moment of 0.8 μB per formula unit, and the values are for another. DFT often gives a metal weak moments that the real one lacks, so this one's may not be real.", "No state is clearly lower than this one, of those found from 11 collinear starts. The list's distances and energies, per magnetic atom, are from rougher runs with fewer k-points, on the structure relaxed from parallel spins. With the two compared states relaxed and with the full k-points, the best other state lies 6.2 meV per magnetic atom higher. Most of the moment lies outside the spheres of the atoms that count as magnetic, so these energies aren't couplings between those atoms' spins. One rougher run, whose opposed spins are slight within the atomic spheres, ended 0.6 meV per magnetic atom above parallel spins, and isn't counted among the other states. So parallel spins may lead by less or not at all. The atoms that count as magnetic here are 1/5 of the Sr and all of the Ge.", "It isn't a half-metal: the majority spin has a gap of 0.72 eV, but the Fermi level lies 0.21 eV below it."]}}